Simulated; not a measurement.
{"property": "local vibrational modes of a defect", "host": "zinc-blende InP", "formula": "InP", "defect": "O on a site of P paired with Si on a site of In", "symbol": "O_P–Si_In", "charge": "0", "space_group_of_the_host": "F-43m", "series": ["Local modes of O on a site of P paired with another defect, in zinc-blende InP", "Local modes of O_P–Si_In in zinc-blende InP, by charge", "Local modes of O_P–Si_In(0) across hosts"], "method": "Every value is calculated by DFT, and not measured, in the plane-wave PAW program VASP 6.6.1, and is in the meta-GGA r²SCAN unless it's under another method's name. The cell has 64 sites, on the lattice of r²SCAN in our DFT code, with a shifted 2×2×2 k-mesh, a cutoff of 500 eV and the PAW files In_d, O_GW_new, P_GW and Si. Each run began with a rough one in PBEsol. The form and spin that it starts from were the lowest at this charge in HSE06, in a search of many sites, shapes and spins in our DFT code, on an earlier build, in which this charge is stable for some Fermi levels. That leaves out states whose carrier spreads into the host's bands. Such a search misses a lower form in about 4% of cases. r²SCAN relaxed that start, and moved each light atom (O#2 and Si#1) by ±0.02 Å along three axes. The other force constants began as the perfect supercell's in r²SCAN, with guessed springs for new bonds. Those that a local mode needs were then calculated, by further moves along it, until at least 95% of it lay along calculated moves. That analysis is by our own code. To compare methods, r²SCAN, the screened hybrid HSE06 and the GGAs PBEsol and RPBE were each set to relax the defect in a cell of 64 sites with one k-point, and to move it there along the highest of those modes, up to three (only the highest of a degenerate set), allowing for a small change in their shape. All keep that one lattice. Each method's own would change its values. There is no dispersion term, spin–orbit coupling, temperature or zero-point expansion of the lattice.", "lab_check": "For modes of heavier atoms, r²SCAN passed a check against 45 measured lines in semiconductors, with none in an oxide. It found no mode for one. Its harmonic values of the rest were 2.0% off on average and 9% at worst, and its changes between defects in one host were 8% off, with the right sign in 269 of the 270 that were over 3%. HSE06 was about 2% off, and PBEsol and RPBE 3 to 4% too low. Over both H and heavier atoms, 45 isotope shifts were 4.6% off. Most of the measured lines were read in abstracts, reviews and tables, and no mode in a gap of the host's bands was among them.", "known_error": "No larger cell was tried in this host. In silicon, a cell of this size with this k-mesh mostly gave wavenumbers up to 3% lower than one of 216 sites, and another structure for H beside Pt or Ag. Harder PAW files at 950 eV changed 115 defects' modes by 0.5% on average and 7% at most. Moving every atom changed three defects' by at most 0.2%. A mode near a band's edge can count as local in one cell and not in another, and one can be missed if it's weakly localised, above all in a gap, or if it lies mostly on a displaced neighbour. Under 1,000 cm⁻¹ HSE06's values, which come from its forces, are now and then rough. ", "definitions": "A local mode here lies outside the perfect crystal's phonon bands (over 1% above their top, or in a gap and 2.5% clear of them), and has at least 30% of its kinetic energy on the light atoms and their neighbours. The defect's other atoms may have modes of their own, which are given apart, and only where they were calculated and lie over 2% above the bands. The point group is that of the atoms within about 3 Å of the defect, to 0.05 Å. Modes that it makes degenerate are given as one, at their mean, since the cell's shape and its k-points can split them, and can lower the point group too. Wavenumbers are harmonic unless they're called anharmonic, and are for each element's commonest isotope. Whether a mode shows in infrared absorption or Raman scattering isn't calculated. A light atom's force constants and own wavenumbers are with every other atom held, along its three principal axes, and aren't lines of a spectrum. Its quartiles are those of the wavenumbers among which its kinetic energy along that axis is shared once all atoms move. Inside the host's bands these are rough, since they rest mostly on the perfect crystal's force constants, and are no sharp lines. A small v is a vacancy.", "structure_in_r²SCAN": {"shape": "One Si lies on a 4-fold site of In, with 1 O at 1.62 Å and 3 P at 2.30 to 2.40 Å. One O lies between the sites, with 1 Si at 1.62 Å and 1 In at 2.27 Å. A 4-fold site of P is empty, 2.57 Å from the Si and 1.15 Å from the O. Those two atoms are 1.62 Å apart. Of the host's other atoms, these have drawn together: In–In from 4.18 to 3.11 Å.", "point_group": "Cs", "atoms_Å": {"Si#1": "0.000 0.000 0.000", "O#2": "-0.641 -1.049 1.048", "In#3": "-0.159 -2.618 2.618", "P#4": "1.226 1.513 1.219", "P#5": "1.227 -1.219 -1.512", "P#6": "-1.466 1.347 -1.346", "P#7": "4.179 4.524 1.367"}, "largest_force_left_eV/Å": 0.006}, "electrons_in_r²SCAN": {"net_spin_μB": 0, "least_gap_within_one_spin_at_the_k_point_eV": 1.38, "energies_of_other_net_spins_above_it_unrelaxed_with_64_sites_and_one_k_point_eV": {"2 μB": 1.54}}, "top_of_the_host's_phonon_bands_in_r²SCAN": "341 cm⁻¹, from the force constants of a perfect cell of 216 sites. Those lack the long-range field of the longest longitudinal optical waves, which may lie higher, or in a gap. Without that field a gap among the optical bands can also close, and a mode in it then isn't listed.", "local_modes": [{"r²SCAN_wavenumber_cm⁻¹": 882, "degeneracy": 1, "lies": "158% above the host's phonon bands", "motion": "It mainly stretches Si#1–O#2.", "shares_of_its_kinetic_energy": {"O#2": 0.63, "Si#1": 0.37}, "moves_for_a_longest_of_1": {"Si#1": "0.23 0.37 -0.37", "O#2": "-0.35 -0.66 0.66"}, "changes_of_bonds_with_those_moves": {"Si#1–O#2": 1.58, "O#2–In#3": -0.84, "Si#1–P#5": -0.17, "Si#1–P#4": -0.17, "Si#1–P#6": -0.28}, "direction_of_O#2's_move": "15° from a ⟨111⟩ direction", "isotopes_in_r²SCAN": [{"change": "¹⁸O in place of ¹⁶O at O#2", "wavenumber_cm⁻¹": 851, "shift_cm⁻¹": -31.4}, {"change": "³⁰Si in place of ²⁸Si at Si#1", "wavenumber_cm⁻¹": 871, "shift_cm⁻¹": -10.8}], "by_method_with_64_sites_and_one_k_point_cm⁻¹": {"r²SCAN": 878, "HSE06": 898, "PBEsol": 832, "RPBE": 827}, "methods'_range_as_%_of_their_mean": 8.3}, {"r²SCAN_wavenumber_cm⁻¹": 441, "degeneracy": 1, "lies": "29% above the host's phonon bands", "motion": "Si#1 moves to and fro between P#5 and P#4, lengthening one distance as it shortens the other: an asymmetric stretch.", "shares_of_its_kinetic_energy": {"Si#1": 0.63, "P#4": 0.17, "P#5": 0.17}, "moves_for_a_longest_of_1": {"Si#1": "0.00 0.71 0.71", "O#2": "0.00 -0.14 -0.14", "P#4": "-0.21 -0.35 -0.28", "P#5": "0.22 -0.28 -0.34", "P#6": "0.00 -0.08 -0.08", "P#7": "0.03 0.04 -0.02"}, "changes_of_bonds_with_those_moves": {"Si#1–P#5": 1.33, "Si#1–P#4": -1.33}, "direction_of_Si#1's_move": "0° from a ⟨110⟩ direction", "isotopes_in_r²SCAN": [{"change": "³⁰Si in place of ²⁸Si at Si#1", "wavenumber_cm⁻¹": 432, "shift_cm⁻¹": -9.2}], "by_method_with_64_sites_and_one_k_point_cm⁻¹": {"r²SCAN": 443, "HSE06": 451, "PBEsol": 430, "RPBE": 442}, "methods'_range_as_%_of_their_mean": 4.7}, {"r²SCAN_wavenumber_cm⁻¹": 401, "degeneracy": 1, "lies": "18% above the host's phonon bands", "shares_of_its_kinetic_energy": {"Si#1": 0.44, "P#5": 0.22, "P#4": 0.21, "O#2": 0.07, "P#6": 0.03}, "moves_for_a_longest_of_1": {"Si#1": "-1.00 -0.01 0.01", "O#2": "0.14 -0.35 0.35", "P#4": "0.49 0.42 0.17", "P#5": "0.49 -0.17 -0.41", "P#6": "0.23 0.03 -0.03", "P#7": "-0.04 -0.02 0.02"}, "changes_of_bonds_with_those_moves": {"O#2–In#3": -0.54, "Si#1–P#5": 1.16, "Si#1–P#4": 1.16, "Si#1–P#6": -0.71}, "direction_of_Si#1's_move": "1° from a ⟨100⟩ direction", "isotopes_in_r²SCAN": [{"change": "¹⁸O in place of ¹⁶O at O#2", "wavenumber_cm⁻¹": 400, "shift_cm⁻¹": -1.5}, {"change": "³⁰Si in place of ²⁸Si at Si#1", "wavenumber_cm⁻¹": 395, "shift_cm⁻¹": -5.8}], "by_method_with_64_sites_and_one_k_point_cm⁻¹": {"r²SCAN": 399, "HSE06": 405, "PBEsol": 385, "RPBE": 396}, "methods'_range_as_%_of_their_mean": 5.1}, {"r²SCAN_wavenumber_cm⁻¹": 358, "degeneracy": 1, "lies": "5% above the host's phonon bands, but so near them that the longest longitudinal optical waves, which the cell lacks, may reach it", "shares_of_its_kinetic_energy": {"Si#1": 0.28, "P#4": 0.2, "P#5": 0.19, "O#2": 0.11, "P#6": 0.09}, "moves_for_a_longest_of_1": {"Si#1": "0.53 -0.59 0.61", "O#2": "-0.75 -0.25 0.23", "In#3": "0.00 0.04 -0.04", "P#4": "0.12 0.69 -0.40", "P#5": "0.09 0.38 -0.67", "P#6": "-0.34 0.29 -0.30", "P#7": "0.09 0.04 0.00"}, "changes_of_bonds_with_those_moves": {"O#2–In#3": -0.23, "Si#1–P#6": 1.53}, "direction_of_Si#1's_move": "3° from a ⟨111⟩ direction", "isotopes_in_r²SCAN": [{"change": "¹⁸O in place of ¹⁶O at O#2", "wavenumber_cm⁻¹": 356, "shift_cm⁻¹": -2.2}, {"change": "³⁰Si in place of ²⁸Si at Si#1", "wavenumber_cm⁻¹": 355, "shift_cm⁻¹": -3.4}]}, {"r²SCAN_wavenumber_cm⁻¹": 286, "degeneracy": 1, "lies": "in the gap between the host's phonon bands, from 179 to 295 cm⁻¹", "motion": "It's mostly a motion of other atoms, with under a tenth of its kinetic energy on O#2 and Si#1.", "shares_of_its_kinetic_energy": {"P#6": 0.24, "P#4": 0.08, "P#7": 0.08, "O#2": 0.05, "P#5": 0.03, "Si#1": 0.03}, "moves_for_a_longest_of_1": {"Si#1": "0.07 0.20 -0.27", "O#2": "-0.36 0.39 -0.33", "In#3": "0.05 -0.06 0.04", "P#4": "0.57 -0.07 -0.13", "P#5": "0.23 0.08 -0.24", "P#6": "-0.53 -0.42 0.73", "P#7": "-0.16 0.53 -0.12"}, "changes_of_bonds_with_those_moves": {"O#2–In#3": 0.65, "Si#1–P#5": 0.13, "Si#1–P#4": 0.16, "Si#1–P#6": -0.55}, "isotopes_in_r²SCAN": [{"change": "¹⁸O in place of ¹⁶O at O#2", "wavenumber_cm⁻¹": 285, "shift_cm⁻¹": -0.8}, {"change": "³⁰Si in place of ²⁸Si at Si#1", "wavenumber_cm⁻¹": 285, "shift_cm⁻¹": -0.3}]}, {"r²SCAN_wavenumber_cm⁻¹": 251, "degeneracy": 1, "lies": "in the gap between the host's phonon bands, from 179 to 295 cm⁻¹", "shares_of_its_kinetic_energy": {"P#6": 0.34, "O#2": 0.23, "P#4": 0.11, "P#5": 0.09, "Si#1": 0.09}, "moves_for_a_longest_of_1": {"Si#1": "0.44 -0.09 0.12", "O#2": "-0.92 0.24 -0.31", "In#3": "0.05 -0.02 0.02", "P#4": "0.38 -0.11 0.31", "P#5": "0.36 -0.26 0.12", "P#6": "0.87 0.02 0.01"}, "changes_of_bonds_with_those_moves": {"O#2–In#3": 0.61, "Si#1–P#6": -0.15}, "direction_of_O#2's_move": "23° from a ⟨100⟩ direction", "isotopes_in_r²SCAN": [{"change": "¹⁸O in place of ¹⁶O at O#2", "wavenumber_cm⁻¹": 247, "shift_cm⁻¹": -3.3}, {"change": "³⁰Si in place of ²⁸Si at Si#1", "wavenumber_cm⁻¹": 250, "shift_cm⁻¹": -0.8}]}, {"r²SCAN_wavenumber_cm⁻¹": 243, "degeneracy": 1, "lies": "in the gap between the host's phonon bands, from 179 to 295 cm⁻¹", "shares_of_its_kinetic_energy": {"O#2": 0.26, "P#5": 0.22, "P#4": 0.2, "Si#1": 0.11, "P#6": 0.08}, "moves_for_a_longest_of_1": {"Si#1": "0.01 -0.36 -0.33", "O#2": "-0.03 0.71 0.71", "P#4": "0.02 -0.25 -0.59", "P#5": "-0.02 -0.62 -0.25", "P#6": "0.05 -0.28 -0.28"}, "direction_of_O#2's_move": "2° from a ⟨110⟩ direction", "isotopes_in_r²SCAN": [{"change": "¹⁸O in place of ¹⁶O at O#2", "wavenumber_cm⁻¹": 239, "shift_cm⁻¹": -3.5}, {"change": "³⁰Si in place of ²⁸Si at Si#1", "wavenumber_cm⁻¹": 242, "shift_cm⁻¹": -0.9}]}, {"r²SCAN_wavenumber_cm⁻¹": 212, "degeneracy": 1, "lies": "in the gap between the host's phonon bands, from 179 to 295 cm⁻¹", "shares_of_its_kinetic_energy": {"Si#1": 0.27, "P#6": 0.26, "O#2": 0.16, "In#3": 0.06, "P#4": 0.04, "P#5": 0.04}, "moves_for_a_longest_of_1": {"Si#1": "0.17 0.69 -0.69", "O#2": "0.21 0.71 -0.68", "In#3": "0.09 -0.15 0.15", "P#4": "0.16 0.28 -0.10", "P#5": "0.15 0.08 -0.29", "P#6": "-0.07 0.66 -0.66"}, "changes_of_bonds_with_those_moves": {"O#2–In#3": 1.14, "Si#1–P#6": 0.11}, "direction_of_Si#1's_move": "10° from a ⟨110⟩ direction", "isotopes_in_r²SCAN": [{"change": "¹⁸O in place of ¹⁶O at O#2", "wavenumber_cm⁻¹": 210, "shift_cm⁻¹": -2.1}, {"change": "³⁰Si in place of ²⁸Si at Si#1", "wavenumber_cm⁻¹": 210, "shift_cm⁻¹": -2.0}]}], "light_atoms_in_r²SCAN": [{"atom": "O#2", "neighbours_Å": {"Si#1": 1.615, "In#3": 2.272}, "angle_between_them_°": 144, "principal_axes": [{"axis": "-0.34 -0.66 0.66", "force_constant_eV/Å²": 30.5, "own_wavenumber_cm⁻¹": 720, "quartiles_cm⁻¹": [300, 880, 880]}, {"axis": "-0.94 0.24 -0.25", "force_constant_eV/Å²": 3.0, "own_wavenumber_cm⁻¹": 226, "quartiles_cm⁻¹": [170, 180, 250]}, {"axis": "0.00 0.71 0.71", "force_constant_eV/Å²": 2.6, "own_wavenumber_cm⁻¹": 210, "quartiles_cm⁻¹": [150, 160, 240]}]}, {"atom": "Si#1", "neighbours_Å": {"O#2": 1.615, "P#5": 2.297, "P#4": 2.297, "P#6": 2.403}, "principal_axes": [{"axis": "-0.42 -0.64 0.64", "force_constant_eV/Å²": 34.2, "own_wavenumber_cm⁻¹": 577, "quartiles_cm⁻¹": [210, 360, 880]}, {"axis": "0.00 0.71 0.71", "force_constant_eV/Å²": 14.0, "own_wavenumber_cm⁻¹": 369, "quartiles_cm⁻¹": [240, 440, 440]}, {"axis": "-0.91 0.29 -0.30", "force_constant_eV/Å²": 10.6, "own_wavenumber_cm⁻¹": 320, "quartiles_cm⁻¹": [180, 360, 400]}]}], "bonds_by_method_with_64_sites_and_one_k_point_Å": {"Si#1–O#2": {"r²SCAN": 1.618, "HSE06": 1.611, "PBEsol": 1.636, "RPBE": 1.639}}, "host_crystal": {"primitive_cell_Å": ["2.9534 -2.9534 0.0000", "-2.9534 0.0000 -2.9533", "2.9534 2.9534 0.0000"], "supercell_matrices": {"64 sites": [[-2, -4, -2], [-2, 0, 2], [-2, 0, -2]]}}, "run_times": ["r²SCAN relaxation, force constants and local modes, in VASP, in the small cell, on a 2×2×2 k-mesh (64 atoms): 17,481 s on 32 vCPUs (AMD EPYC).", "r²SCAN relaxation and displacements, in VASP, in the small cell (64 atoms): 1,519 s on 16 vCPUs (AMD EPYC).", "HSE06 relaxation and displacements, in VASP, in the small cell (64 atoms): 6,612 s on 32 vCPUs (AMD EPYC).", "PBEsol relaxation and displacements, in VASP, in the small cell (64 atoms): 863 s on 16 vCPUs (AMD EPYC).", "RPBE relaxation and displacements, in VASP, in the small cell (64 atoms): 707 s on 16 vCPUs (Intel Xeon).", "r²SCAN single point at another spin, in VASP, in the small cell (64 atoms): 357 s on 16 vCPUs (AMD EPYC)."]}